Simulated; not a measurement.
{"formula": "Ni4GaSn", "space_group": "Pmc2_1", "property": "plasma frequency and Fermi velocity", "method": {"name": "r²SCAN", "program": "The DFT code and BoltzTraP2 26.3.1", "known_error": "In our tests on 28 metals, its plasma frequencies missed the measured ones by 13% in the median and were mostly too high, most of all in the magnets Fe and FeSn, at 1.7 and 2.6 times the measured."}, "notes": ["BoltzTraP2 interpolated the bands from 1558 irreducible k-points. The sums over the Fermi surface are at 300 K, without spin–orbit coupling. The plasma frequency is Drude's, unscreened. All electrons are taken to have one mean free path λ, which isn't calculated. Correlations that make electrons heavier are left out."], "structure": {"cell": {"a": 3.838, "b": 7.592, "c": 5.146}, "sites": [["Ni", "2a", 0, 0.0196, 0], ["Ni", "2a", 0, 0.3341, 0.448], ["Ni", "2b", 0.5, 0.1943, 0.7573], ["Ni", "2b", 0.5, 0.4807, 0.1537], ["Ga", "2a", 0, 0.355, 0.911], ["Sn", "2b", 0.5, 0.15, 0.2691]], "relaxed_in": "r²SCAN", "starting_structure": "a guess, made by putting other elements into a structure that a learned potential had relaxed, and scaling its cell"}, "values": {"plasma_frequency_eV": 2.94, "rms_fermi_velocity_1e5_m_per_s": 3.5, "resistivity_times_mean_free_path_1e-16_ohm_m2": 21.4, "lowest_plasma_frequency_eV": 2.36, "highest_plasma_frequency_eV": 3.74, "resistivity_times_mean_free_path_along_best_axis_1e-16_ohm_m2": 13.6, "resistivity_times_mean_free_path_along_worst_axis_1e-16_ohm_m2": 34.4}, "ground_state": {"method": "r²SCAN", "program": "dft", "energy_above_hull_meV_per_atom": 61, "magnetic_order": "none"}, "notes_on_the_results": {"notes": ["The plasma frequency is 3.74 eV along a, 2.53 along b and 2.36 along c, with a root mean square of 2.94. On their own k-mesh, these sums have 0.34 states per eV and atom at the Fermi level.", "The resistivity times λ is 13.6 × 10⁻¹⁶ Ω m² along a, 26.6 along b and 34.4 along c, with a harmonic mean of 21.4."]}, "run_times": {"this_property": ["r²SCAN single point with band energies, 8 runs (12 atoms, 288 k-points): from 16 s (bands at 99 k-points) to 61 s (bands at 779 k-points) on 16 vCPUs, summing to 5.0 min.", "BoltzTraP2, band interpolation and Boltzmann transport, 4 runs (12 atoms): from 5 s (9 bands, 99 irreducible k-points) to 18 s (10 bands, 1,558 irreducible k-points) on 4 vCPUs (AMD EPYC), summing to 34 s.", "Together these used 82 vCPU-minutes."]}}